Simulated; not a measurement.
{"series": "Wet etching by HF with H₃PO₄, with 3 further water molecules: Si–OSiH₃, with OH or NH₂ on the centre", "what_changes": "the number of NH₂ groups on the centre", "about": "These values are gathered from the members' own records, and the series may have further members that aren't given here. A pair of members is compared in the methods that have both. The methods disagree on it if two put it in opposite orders, each by more than any stated margin, and it's otherwise too close to tell if one is within that margin. Signs are counted likewise. A percentage is null where the mean size is within the margin. Agreement between methods doesn't show that they're right.", "quantities": [{"quantity": "the free-energy barrier at 25 °C, in kJ/mol, as the largest rise from the separate reactants, their complex or an intermediate", "methods_and_checks": ["Each cluster is a free molecule, whose name gives the bond that breaks after a dash, or as atoms 1 and 2 of its SMILES, and one step's rate isn't a film's etch rate. The functionals' values are def2-TZVPD single points by PySCF 2.15.1, in SMD water unless another continuum is named, on B3LYP-D4's structures, which a learned potential proposed, and with B3LYP-D4's vibrations. Any CCSD(T) is Psi4 1.11's DLPNO, with MP2's correction to the basis limit and ωB97M-V's solvation. The separate reactants are the cluster alone, and the etchant with its waters, each at 1 mol/L but for water, which is pure. Every method's barrier is along the path whose top is the lowest found by ωB97M-V, though it may start from a minimum beside that path, and every method's highest free energy is on that same path, which needn't be the lowest by the other methods. These calculations missed their check against measurements. ωB97M-V's barriers are 13 kJ/mol (17%) off on average for molecules in water, and order 49 of 53 clearly different pairs rightly, but its differences are about as far off as the measured ones are large. Against films' etch rates it's 27 kJ/mol (30%) off for Si, Ge and their compounds, and 44 (54%) too low for metals' oxides. It orders only 24 of 35 clear pairs of films rightly, and wrongly makes nitride faster than silica in dilute HF, and Ge slower than Si in H₂O₂.", "The etchant's parts start together, and the cost of bringing them together from a dilute bath is left out."]}, {"quantity": "the path's highest free energy above the separate reactants at 25 °C, in kJ/mol", "methods_and_checks": ["Each cluster is a free molecule, whose name gives the bond that breaks after a dash, or as atoms 1 and 2 of its SMILES, and one step's rate isn't a film's etch rate. The functionals' values are def2-TZVPD single points by PySCF 2.15.1, in SMD water unless another continuum is named, on B3LYP-D4's structures, which a learned potential proposed, and with B3LYP-D4's vibrations. Any CCSD(T) is Psi4 1.11's DLPNO, with MP2's correction to the basis limit and ωB97M-V's solvation. The separate reactants are the cluster alone, and the etchant with its waters, each at 1 mol/L but for water, which is pure. Every method's barrier is along the path whose top is the lowest found by ωB97M-V, though it may start from a minimum beside that path, and every method's highest free energy is on that same path, which needn't be the lowest by the other methods. These calculations missed their check against measurements. ωB97M-V's barriers are 13 kJ/mol (17%) off on average for molecules in water, and order 49 of 53 clearly different pairs rightly, but its differences are about as far off as the measured ones are large. Against films' etch rates it's 27 kJ/mol (30%) off for Si, Ge and their compounds, and 44 (54%) too low for metals' oxides. It orders only 24 of 35 clear pairs of films rightly, and wrongly makes nitride faster than silica in dilute HF, and Ge slower than Si in H₂O₂.", "The etchant's parts start together, and the cost of bringing them together from a dilute bath is left out."], "members": [{"member": "Si(OH)₃–OSiH₃", "ωB97M-V": 52.0, "PBE0-D3(BJ)": 49.8, "r²SCAN-D4": 43.0, "LC-ωPBE-D3(BJ)": 52.8, "ωB97M-V in C-PCM": 58.6}, {"member": "Si(NH₂)(OH)₂–OSiH₃", "ωB97M-V": 19.9, "PBE0-D3(BJ)": 16.8, "r²SCAN-D4": 9.0, "LC-ωPBE-D3(BJ)": 20.3, "ωB97M-V in C-PCM": 31.3}, {"member": "Si(NH₂)₂(OH)–OSiH₃", "ωB97M-V": 3.8, "PBE0-D3(BJ)": -0.7, "r²SCAN-D4": -6.0, "LC-ωPBE-D3(BJ)": 2.1, "ωB97M-V in C-PCM": 9.5}, {"member": "Si(NH₂)₃–OSiH₃", "ωB97M-V": 2.5, "PBE0-D3(BJ)": -6.2, "r²SCAN-D4": -10.3, "LC-ωPBE-D3(BJ)": -5.0, "ωB97M-V in C-PCM": 18.1}], "agreement": {"margin": 4.0, "all methods": {"on_each_member's_sign": {"agree": 2, "disagree": 2}, "on_each_pair's_order": {"agree": 5, "disagree": 1}}, "PBE0-D3(BJ) against ωB97M-V": {"on_each_member's_sign": {"agree": 2, "disagree": 0, "too_close_to_tell": 2}, "on_each_pair's_order": {"agree": 5, "disagree": 0, "too_close_to_tell": 1}, "mean_difference": -4.62, "mean_absolute_difference_as_percent_of_the_mean_size": 23.7, "mean_absolute_difference_in_changes_between_members_as_percent_of_their_mean_size": 12.7}, "r²SCAN-D4 against ωB97M-V": {"on_each_member's_sign": {"agree": 2, "disagree": 0, "too_close_to_tell": 2}, "on_each_pair's_order": {"agree": 5, "disagree": 0, "too_close_to_tell": 1}, "mean_difference": -10.6, "mean_absolute_difference_as_percent_of_the_mean_size": 54.3, "mean_absolute_difference_in_changes_between_members_as_percent_of_their_mean_size": 7.6}, "LC-ωPBE-D3(BJ) against ωB97M-V": {"on_each_member's_sign": {"agree": 2, "disagree": 0, "too_close_to_tell": 2}, "on_each_pair's_order": {"agree": 5, "disagree": 0, "too_close_to_tell": 1}, "mean_difference": -2.0, "mean_absolute_difference_as_percent_of_the_mean_size": 13.3, "mean_absolute_difference_in_changes_between_members_as_percent_of_their_mean_size": 16.4}, "ωB97M-V in C-PCM against ωB97M-V": {"on_each_member's_sign": {"agree": 2, "disagree": 0, "too_close_to_tell": 2}, "on_each_pair's_order": {"agree": 5, "disagree": 0, "too_close_to_tell": 1}, "mean_difference": 9.83, "mean_absolute_difference_as_percent_of_the_mean_size": 50.3, "mean_absolute_difference_in_changes_between_members_as_percent_of_their_mean_size": 21.0}}}]}